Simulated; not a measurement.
{"material": "Pnma NiGe(001) on P6₃mc GaN(11-20)", "family": "metals on semiconductors and insulators", "design": {"substrate": "GaN", "film": "NiGe", "fit": 1}, "method": "One abrupt interface between two stoichiometric slabs in vacuum, at 0 K, with the film strained to the substrate. Indices are on the axes of each space group's standard setting. Each crystal was relaxed beforehand in r²SCAN+rVV10 in VASP. The learned potential PET-MAD ranked its faces and endings, and with D3 chose the arrangement, and but for magnetic metals and some other magnets set the film's thinning and inner displacements and each slab's far face, which DFT holds as they are. r²SCAN+rVV10 in our DFT code (PAW, 480 eV, dipole correction) relaxed up to 6 Å on each side of the interface, and the same atoms of each slab alone, for up to three pairs of endings. The values are those of the pair with the highest work of separation less the cost of its two cuts, which is the potential's less what the bare slabs gain in DFT. Band edges are those of the unstrained bulk crystals in HSE06, plus any spin–orbit shift from r²SCAN in VASP, lined up by the atoms' potentials in each slab's middle, and followed to the interface along any field there.", "check_against_measurements": {"summary": "The barriers were compared with published measurements on 249 pairs, whatever face was measured and with a pair's two barriers related by its measured gap, and were 0.45 eV off for electrons and 0.53 for holes (root mean square), with the largest misses on wide gaps. Their differences between two substrates under one metal beat predicting none, though for electrons only narrowly without the gaps of over 5 eV, but those between two metals on one substrate didn't: they were 0.44 eV off against 0.38, though 70% of those measured at 0.2 eV or more had the right sign. The works were compared with those of 62 pairs, mostly from liquid drops on ceramics or glass and then raised by 28% (the median by which the solid metals' calculated surface energies exceed their liquids' measured surface tensions), and were 0.76 J/m² too high on average, most of all on nitrides, SiC and diamond, and their differences were worse than predicting none (1.04 against 0.54 J/m²). The dipole is unchecked. Where two metals' barriers were calculated to differ by 0.65 eV or more, the measured difference was typically a third of that, so a ranking of metals is the calculation's, and may not hold in real contacts. The 25 electron barriers that were calculated at 0.6 eV or less, with 1.5 eV or more for holes, were 0.5 eV too low on average. About a fifth of the library was added after this comparison: most of its magnets, ordered alloys and semimetals, every crystal of over 24 atoms, and those with Pr, Nd or a noble gas. Eleven electron barriers with those metals, seven of them Cr's, were then 0.77 eV off, or 0.43 without Cr on BN, which was 2.2 eV too low. Three more were stopped unfinished.", "properties": {"electron barrier": {"bar": "missed, with an error in a change of substrate of 0.63 eV, against a bar of 0.40 and 1.31 for predicting no change", "least_change_taken_as_resolved": "0.65 eV"}, "hole barrier": {"bar": "missed, with an error in a change of substrate of 0.80 eV, against a bar of 0.40 and 1.71 for predicting no change", "least_change_taken_as_resolved": "0.8 eV"}}, "failed": {"a barrier's change between two metals on one substrate": "an error of 0.44 eV, against a bar of 0.40 and 0.38 for predicting no change", "work of separation": "an error in a change of 1.04 J/m², against a bar of 0.45 and 0.54 for predicting no change"}}, "known_limit": "Against measurements of liquid metals on crystals with a gap, this method's works of separation did worse than predicting no change. They are those of ideal, clean faces, and can be many times the measured ones, above all on diamond, SiC and nitrides.", "warnings": ["Nothing tests how far the two crystals would react in time, or whether this interface could be grown. Other faces, endings or oxygen contents can give very different values."], "caution": "Some of these results are doubtful; see the notes after them.", "substrate": {"formula": "GaN", "space_group": "P6_3mc", "lattice_lengths_A": [3.182, 3.182, 5.183], "face": "(11-20)", "cells_in_the_ending": 1, "outer_planes_before_relaxing": "Ga₂N₂, Ga₂N₂ at 1.6 Å", "on_the_relaxed_bare_face": "each element's outermost atom lies at a depth of 0.0 Å for N and 0.2 Å for Ga", "hse06_gap_eV": 3.2, "r2scan_rvv10_gap_without_spin_orbit_coupling_eV": 2.32, "spin_orbit_coupling_included": true, "bare_ionisation_energy_eV": 6.62, "bare_electron_affinity_eV": 3.42}, "film": {"formula": "NiGe", "space_group": "Pnma", "lattice_lengths_A": [5.315, 3.426, 5.777], "face": "(001)", "cells_in_the_ending": 1, "outer_planes_before_relaxing": "Ge, Ni at 0.6 Å, Ni at 1.3 Å, Ge at 1.9 Å", "on_the_relaxed_bare_face": "each element's outermost atom lies at a depth of 0.0 Å for Ge and 0.6 Å for Ni", "note": "The lattice lengths are the unstrained crystal's, and the bare levels the strained film's.", "bare_work_function_eV": 4.5}, "fit": "3 cells of NiGe(001) on 2 of GaN(11-20), with [100] along [1-100], in 57.1 Å² and 144 atoms; the film is strained by +3.7% and +0.9% in the plane and −2.8% along its normal", "values": {"electron_barrier_eV": 1.22, "hole_barrier_eV": 1.97, "work_of_separation_J_per_m2": 2.0, "shortest_distance_across_A": 1.9, "interface_dipole_eV": -0.15}, "standard_errors": {}, "definitions": {"electron_barrier_eV": "The substrate's conduction edge less the Fermi level.", "hole_barrier_eV": "The Fermi level less the substrate's valence edge.", "work_of_separation_J_per_m2": "The energy to part the interface into two relaxed slabs, with the film still strained.", "shortest_distance_across_A": "The shortest distance between an atom of the substrate and one of the film.", "interface_dipole_eV": "How far joining raises the film's levels against the substrate's, from where a common vacuum level puts them."}, "search": ["the learned potential PET-MAD, with D3's dispersion, relaxed 32 placings, and has a work of separation of 1.98 J/m² for this one", "GaN ends, before relaxing and in one cell of its face, in Ga₂N₂, Ga₂N₂ at 1.6 Å", "NiGe ends, before relaxing and in one cell of its face, in Ge, Ni at 0.6 Å, Ni at 1.3 Å, Ge at 1.9 Å"], "other_endings": [], "bonding": "shortest distance across 1.90 Å (Ge–N, the film's atom first); contacts within 1.17 times their covalent radii and 0.7 Å of both atoms' shortest: Ge–N 5.3 per nm² at 1.90–1.96 Å, Ni–N 1.8 per nm² at 2.03 Å, Ni–Ga 7.0 per nm² at 2.42–2.53 Å", "structure": {"cell_A": [[0.0, 5.512, 0.0], [-10.366, 0.0, 0.0], [0.0, 0.0, 43.2]], "symbols": "Ga Ga N N Ga Ga N N Ga Ga N N Ga Ga N N Ga Ga N N Ga Ga N N Ga Ga N N Ga Ga N N Ga Ga N N Ga Ga N N Ga Ga N N Ga Ga N N Ga Ga N N Ga Ga N N Ga Ga N N Ga Ga N N Ga Ga N N Ga Ga N N Ga Ga N N Ga Ga N N Ga Ga N N Ga Ga N N Ga Ga N N Ga Ga N N Ge Ni Ni Ge Ge Ni Ni Ge Ge Ni Ni Ge Ge Ni Ni Ge Ge Ni Ni Ge Ge Ni Ni Ge Ge Ni Ni Ge Ge Ni Ni Ge Ge Ni Ni Ge Ge Ni Ni Ge Ge Ni Ni Ge Ge Ni Ni Ge", "substrate_atoms": 96, "positions_from_the_learned_potential_A": [[-0.13, 0.73, 7.32], [-2.72, 4.78, 7.32], [-1.93, 0.93, 7.1], [-4.52, 4.57, 7.1], [-0.0, 3.65, 8.64], [-2.59, 1.86, 8.64], [-1.95, 3.68, 8.68], [-4.54, 1.84, 8.68], [-0.01, 0.91, 10.3], [-2.6, 4.6, 10.3], [-1.96, 0.93, 10.27], [-4.55, 4.58, 10.27], [-0.0, 3.67, 11.87], [-2.59, 1.84, 11.87], [-1.95, 3.67, 11.87], [-4.54, 1.84, 11.87], [-0.0, 0.92, 13.46], [-2.59, 4.59, 13.46], [-1.95, 0.92, 13.46], [-4.54, 4.59, 13.46], [-0.0, 3.67, 15.05], [-2.59, 1.84, 15.05], [-1.95, 3.67, 15.05], [-4.54, 1.84, 15.05], [-0.0, 0.92, 16.64], [-2.59, 4.59, 16.64], [-1.95, 0.92, 16.64], [-4.54, 4.59, 16.64], [-0.0, 3.67, 18.23], [-2.59, 1.84, 18.23], [-1.95, 3.67, 18.23], [-4.54, 1.84, 18.23], [-10.36, 0.92, 19.82], [-2.59, 4.6, 19.81], [-1.95, 0.92, 19.83], [-4.54, 4.6, 19.82], [-0.01, 3.67, 21.41], [-2.58, 1.85, 21.41], [-1.96, 3.69, 21.41], [-4.53, 1.84, 21.36], [-10.36, 0.9, 23.03], [-2.61, 4.62, 22.98], [-1.95, 0.94, 23.02], [-4.56, 4.59, 23.01], [-10.28, 3.59, 24.56], [-2.56, 1.87, 24.62], [-1.88, 3.7, 24.51], [-4.54, 1.89, 24.42], [-5.31, 0.73, 7.32], [-7.9, 4.78, 7.32], [-7.12, 0.93, 7.1], [-9.71, 4.57, 7.1], [-5.18, 3.65, 8.64], [-7.77, 1.86, 8.64], [-7.13, 3.68, 8.68], [-9.72, 1.84, 8.68], [-5.19, 0.91, 10.3], [-7.78, 4.6, 10.3], [-7.14, 0.93, 10.27], [-9.73, 4.58, 10.27], [-5.18, 3.67, 11.87], [-7.77, 1.84, 11.87], [-7.14, 3.67, 11.87], [-9.73, 1.84, 11.87], [-5.18, 0.92, 13.46], [-7.77, 4.59, 13.46], [-7.14, 0.92, 13.46], [-9.73, 4.59, 13.46], [-5.18, 3.67, 15.05], [-7.77, 1.84, 15.05], [-7.14, 3.67, 15.05], [-9.73, 1.84, 15.05], [-5.18, 0.92, 16.64], [-7.77, 4.59, 16.64], [-7.14, 0.92, 16.64], [-9.73, 4.59, 16.64], [-5.18, 3.67, 18.23], [-7.77, 1.84, 18.23], [-7.14, 3.67, 18.23], [-9.73, 1.84, 18.23], [-5.19, 0.91, 19.79], [-7.78, 4.59, 19.81], [-7.14, 0.92, 19.82], [-9.73, 4.59, 19.83], [-5.18, 3.67, 21.4], [-7.79, 1.84, 21.4], [-7.13, 3.67, 21.39], [-9.74, 1.83, 21.42], [-5.2, 0.91, 22.88], [-7.77, 4.6, 22.95], [-7.13, 0.92, 22.98], [-9.71, 4.58, 23.0], [-5.19, 3.73, 24.69], [-7.75, 1.8, 24.62], [-7.19, 3.7, 24.57], [-9.69, 1.79, 24.59], [-10.01, 2.91, 36.1], [-1.37, 1.4, 35.62], [-1.37, 4.05, 35.03], [-10.01, 0.17, 34.59], [-1.37, 2.34, 33.43], [-10.01, 3.99, 32.95], [-10.01, 1.2, 32.27], [-1.37, 5.04, 31.69], [-10.03, 2.85, 30.72], [-1.45, 1.23, 30.01], [-1.2, 4.01, 29.45], [-10.02, 0.22, 28.72], [-1.24, 2.33, 27.73], [-10.13, 4.02, 27.07], [-9.85, 1.11, 26.47], [-1.87, 4.67, 26.17], [-3.1, 2.91, 36.1], [-4.83, 1.4, 35.62], [-4.83, 4.05, 35.03], [-3.1, 0.17, 34.59], [-4.83, 2.34, 33.43], [-3.1, 3.99, 32.95], [-3.1, 1.2, 32.27], [-4.83, 5.04, 31.69], [-3.04, 2.95, 30.66], [-4.74, 1.27, 30.11], [-4.86, 3.98, 29.52], [-3.12, 5.41, 28.92], [-4.78, 2.27, 27.86], [-4.17, 4.37, 26.93], [-2.92, 1.07, 26.86], [-5.01, 0.7, 25.83], [-6.56, 2.91, 36.1], [-8.28, 1.4, 35.62], [-8.28, 4.05, 35.03], [-6.56, 0.17, 34.59], [-8.28, 2.34, 33.43], [-6.56, 3.99, 32.95], [-6.56, 1.2, 32.27], [-8.28, 5.04, 31.69], [-6.62, 2.93, 30.67], [-8.3, 1.26, 30.12], [-8.45, 4.04, 29.48], [-6.53, 0.15, 28.99], [-8.48, 2.4, 27.85], [-6.57, 3.8, 27.66], [-6.98, 1.03, 26.82], [-8.03, 4.65, 26.06]], "relaxed_positions_A": [[-0.13, 0.73, 7.32], [-2.72, 4.78, 7.32], [-1.93, 0.93, 7.1], [-4.52, 4.57, 7.1], [-0.0, 3.65, 8.64], [-2.59, 1.86, 8.64], [-1.95, 3.68, 8.68], [-4.54, 1.84, 8.68], [-0.01, 0.91, 10.3], [-2.6, 4.6, 10.3], [-1.96, 0.93, 10.27], [-4.55, 4.58, 10.27], [-0.0, 3.67, 11.87], [-2.59, 1.84, 11.87], [-1.95, 3.67, 11.87], [-4.54, 1.84, 11.87], [-0.0, 0.92, 13.46], [-2.59, 4.59, 13.46], [-1.95, 0.92, 13.46], [-4.54, 4.59, 13.46], [-0.0, 3.67, 15.05], [-2.59, 1.84, 15.05], [-1.95, 3.67, 15.05], [-4.54, 1.84, 15.05], [-0.0, 0.92, 16.64], [-2.59, 4.59, 16.64], [-1.95, 0.92, 16.64], [-4.54, 4.59, 16.64], [-0.0, 3.67, 18.23], [-2.59, 1.84, 18.23], [-1.95, 3.67, 18.23], [-4.54, 1.84, 18.23], [-10.36, 0.92, 19.82], [-2.59, 4.6, 19.82], [-1.95, 0.92, 19.82], [-4.54, 4.6, 19.82], [-0.0, 3.67, 21.42], [-2.58, 1.85, 21.42], [-1.95, 3.69, 21.41], [-4.52, 1.84, 21.35], [-10.35, 0.9, 23.03], [-2.6, 4.62, 22.99], [-1.94, 0.93, 23.02], [-4.55, 4.59, 23.01], [-10.26, 3.59, 24.59], [-2.54, 1.85, 24.64], [-1.86, 3.69, 24.52], [-4.51, 1.89, 24.42], [-5.31, 0.73, 7.32], [-7.9, 4.78, 7.32], [-7.12, 0.93, 7.1], [-9.71, 4.57, 7.1], [-5.18, 3.65, 8.64], [-7.77, 1.86, 8.64], [-7.13, 3.68, 8.68], [-9.72, 1.84, 8.68], [-5.19, 0.91, 10.3], [-7.78, 4.6, 10.3], [-7.14, 0.93, 10.27], [-9.73, 4.58, 10.27], [-5.18, 3.67, 11.87], [-7.77, 1.84, 11.87], [-7.14, 3.67, 11.87], [-9.73, 1.84, 11.87], [-5.18, 0.92, 13.46], [-7.77, 4.59, 13.46], [-7.14, 0.92, 13.46], [-9.73, 4.59, 13.46], [-5.18, 3.67, 15.05], [-7.77, 1.84, 15.05], [-7.14, 3.67, 15.05], [-9.73, 1.84, 15.05], [-5.18, 0.92, 16.64], [-7.77, 4.59, 16.64], [-7.14, 0.92, 16.64], [-9.73, 4.59, 16.64], [-5.18, 3.67, 18.23], [-7.77, 1.84, 18.23], [-7.14, 3.67, 18.23], [-9.73, 1.84, 18.23], [-5.19, 0.91, 19.8], [-7.78, 4.6, 19.81], [-7.14, 0.92, 19.82], [-9.73, 4.59, 19.83], [-5.18, 3.67, 21.41], [-7.79, 1.85, 21.4], [-7.12, 3.67, 21.39], [-9.73, 1.83, 21.42], [-5.19, 0.91, 22.89], [-7.76, 4.61, 22.95], [-7.12, 0.93, 22.98], [-9.7, 4.58, 23.0], [-5.19, 3.73, 24.7], [-7.74, 1.8, 24.64], [-7.18, 3.71, 24.57], [-9.68, 1.79, 24.58], [-10.04, 2.91, 36.14], [-1.41, 1.4, 35.65], [-1.41, 4.05, 35.07], [-10.04, 0.17, 34.63], [-1.41, 2.34, 33.46], [-10.05, 3.99, 32.98], [-10.04, 1.2, 32.3], [-1.41, 5.04, 31.73], [-10.06, 2.85, 30.75], [-1.48, 1.22, 30.01], [-1.25, 4.02, 29.51], [-10.04, 0.22, 28.74], [-1.26, 2.36, 27.77], [-10.11, 4.01, 27.08], [-9.91, 1.15, 26.5], [-1.92, 4.59, 26.21], [-3.13, 2.91, 36.14], [-4.86, 1.4, 35.65], [-4.86, 4.05, 35.07], [-3.13, 0.17, 34.63], [-4.86, 2.34, 33.46], [-3.13, 3.99, 32.98], [-3.13, 1.2, 32.3], [-4.86, 5.04, 31.73], [-3.08, 2.95, 30.7], [-4.82, 1.27, 30.15], [-4.89, 3.97, 29.55], [-3.19, 5.43, 28.95], [-4.8, 2.24, 27.89], [-4.19, 4.36, 26.94], [-2.89, 1.05, 26.89], [-4.99, 0.71, 25.83], [-6.59, 2.91, 36.14], [-8.32, 1.4, 35.65], [-8.32, 4.05, 35.07], [-6.59, 0.17, 34.63], [-8.32, 2.34, 33.46], [-6.59, 3.99, 32.98], [-6.59, 1.2, 32.3], [-8.32, 5.04, 31.73], [-6.65, 2.93, 30.71], [-8.34, 1.24, 30.16], [-8.45, 4.04, 29.51], [-6.58, 0.16, 28.98], [-8.47, 2.37, 27.9], [-6.57, 3.79, 27.68], [-6.95, 1.06, 26.81], [-8.0, 4.65, 26.08]], "largest_force_eV_per_A": 0.059}, "notes_on_the_results": {"warnings": ["The joined cell has rearranged, moving an atom of Ge in NiGe by 1.2 Å, and another search could end elsewhere."]}, "run_times": ["structure search with the learned potential PET-MAD and D3 (144 atoms): 369 s on 16 vCPUs (AMD EPYC).", "r²SCAN+rVV10 potentials and edges of a bulk crystal in our DFT code (4 atoms): 6 s on 16 vCPUs (Intel Xeon).", "HSE06 band edges of a bulk crystal in our DFT code (4 atoms): 9 s on 16 vCPUs (Intel Xeon).", "r²SCAN+rVV10 relaxation of a slab in our DFT code, 3 runs (48 to 144 atoms): 125 to 806 s each on 16 vCPUs (Intel Xeon).", "r²SCAN+rVV10 single point of a slab in our DFT code, 3 runs (48 to 144 atoms): 82 to 386 s each on 16 vCPUs (Intel Xeon)."]}